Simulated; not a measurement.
{"series": "Pairs of S on a site of O with a defect on a site of Zn in wurtzite ZnO, at the charge +1", "what_changes": "the partner", "about": "These values are gathered from the members' own records, and the series may have further members that aren't given here. A pair of members is compared in the methods that have both. The methods disagree on it if two put it in opposite orders, each by more than any stated margin, and it's otherwise too close to tell if one is within that margin. Signs are counted likewise. A percentage is null where the mean size is within the margin. Agreement between methods doesn't show that they're right.", "quantities": [{"quantity": "the relaxation volume with the Fermi level tied to the conduction band's edge, in Å³", "methods_and_checks": ["Plane-wave PAW DFT, from supercells' stresses, with each method on its own lattice. Against measurements, and as a share of their mean size, HSE06 missed the volumes of 12 dopants in Si, Ge, GaAs and diamond by 20% on average, the pressure shifts of 16 levels in Si, Ge, GaAs and InP by 19%, and the traceless dipoles of 6 defects in Si and diamond by 26%, with every clear sign right. Most of those levels' shifts are largely the band's own. No other host was checked, and so no oxide or nitride."], "members": [{"member": "Cu on a site of Zn", "HSE06": 15.0, "DD-r²SCAN": 14.7, "r²SCAN": 13.5}, {"member": "Li on a site of Zn", "HSE06": 14.1, "DD-r²SCAN": 13.3, "r²SCAN": 12.6}, {"member": "Na on a site of Zn", "HSE06": 21.5, "DD-r²SCAN": 20.0, "r²SCAN": 19.2}, {"member": "a vacancy of Zn", "HSE06": 12.1, "DD-r²SCAN": 10.2, "r²SCAN": 10.2}], "agreement": {"margin": 0.7, "all methods": {"on_each_member's_sign": {"agree": 4, "disagree": 0}, "on_each_pair's_order": {"agree": 6, "disagree": 0}}, "DD-r²SCAN against HSE06": {"on_each_member's_sign": {"agree": 4, "disagree": 0}, "on_each_pair's_order": {"agree": 6, "disagree": 0}, "mean_difference": -1.12, "mean_absolute_difference_as_percent_of_the_mean_size": 7.2, "mean_absolute_difference_in_changes_between_members_as_percent_of_their_mean_size": 18.9}, "r²SCAN against HSE06": {"on_each_member's_sign": {"agree": 4, "disagree": 0}, "on_each_pair's_order": {"agree": 6, "disagree": 0}, "mean_difference": -1.8, "mean_absolute_difference_as_percent_of_the_mean_size": 11.5, "mean_absolute_difference_in_changes_between_members_as_percent_of_their_mean_size": 9.6}}}]}